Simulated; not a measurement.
{"reaction": "RhH2Cl + H2 → RhH3 + HCl", "what": "Hydrogenolysis in the gas: one H of H2 takes the place of Cl on Rh, and that leaves with the other.", "about": "One reaction of two uncharged molecules in the gas. The first is a precursor for atomic layer or chemical vapour deposition, a fragment of one or the product of its earlier exchanges, and the other a co-reactant, etchant, by-product or radical that it may meet. Such reactions run where doses overlap, and are only analogues of those on a surface. The reaction was listed by rule, so the same pair may react faster in another way, and its molecules may never have been made. Each is taken as a monomer, though some, such as BH3 and many of Al's, dimerise. Formulas show which atoms are joined, and no multiple bonds.", "method": {"program": "PySCF 2.15.1, in Gaussian basis sets with density fitting. Elements beyond Kr have scalar-relativistic core potentials, and lighter ones no relativity.", "search": "The learned potential OrbMol-v2 searched each molecule's shapes, conformers and spins. It sought the path from random guesses with the bonds half made, and by drawing the free molecules together, and followed each saddle down on both sides. Isomers of one complex are taken to interconvert freely.", "structures": "The lowest few forms of each molecule and the lowest path's saddles were relaxed in ωB97X-D3(BJ), in def2-TZVP with def2-SVP on C and H. So were that path's intermediates, and the reactants' complex and the deepest one where the potential binds them by over 34 kJ/mol, in one whole spin. That functional also gave the harmonic vibrations (by finite differences), the dipoles, the Mayer bond orders and the Hirshfeld charges, whose free atoms are spherical, spin-restricted Hartree–Fock ones.", "energies": "Single points on those structures in def2-TZVPD, with no counterpoise correction. ωB97M-V is the main method, and each molecule has the spin that is lowest in it. Open shells are unrestricted, and so is a singlet saddle, pair's complex or molecule with a partly filled d shell, where ωB97X-D3(BJ) finds that lower. Those states were tested for stability only in that functional, from which the others start. The d⁰ molecules of Cr, Ru and Os were tested too, unless a doubt says otherwise, but are taken as open shells only where all four functionals prefer that by 8 kJ/mol or more, since exact exchange favours it. Other singlet molecules are restricted and untested. r²SCAN has no exact exchange, and usually puts barriers too low. Spin–orbit coupling is left out, but for the levels of free O, OH and halogen atoms, which are from separate first-order PBE0 runs in our DFT code.", "CCSD(T)": "On restricted Hartree–Fock orbitals with a frozen core, in def2-TZVPP, plus MP2's change on going to def2-QZVPP. It isn't extrapolated to a complete basis. Transition metals' outer s and p shells, and the d shells of Ga to Br and In to I, are correlated in these valence bases with no counterpoise correction, which overbinds their saddles and complexes (by up to 26 kJ/mol, or 39%, in a few tests in MP2).", "thermal_terms": "Ideal gases at 1 bar, of rigid rotors with unscaled harmonic vibrations, each in one conformer. The entropy of modes under about 100 cm⁻¹ is damped by Grimme's formula. All the methods share these terms.", "rates": "Transition-state theory from the free reactants over each saddle, with Eckart's tunnelling. That is in series with their meeting, as hard spheres 5 Å across, and with the products' parting, by detailed balance with such a meeting (or for a single product, with its falling apart at kT/h). They're forward rates, in the limit of high pressure, with any complex in a steady state. An error of 10 kJ/mol changes one eightfold at 300 °C. The shared entropies' error can be tenfold too, and isn't in the spread."}, "known_errors": ["Against measurements on small molecules, ωB97M-V missed three of our five marks. Its reaction enthalpies are off by 7 kJ/mol on average (8%) in 27 cases with no transition metal, which passed, and by 20 (24%) in 14 with one, which missed. Its 16 rates of abstraction are off threefold on average, which passed. Its 12 other rates are off twentyfold, and their changes between like cases by 106%, which missed. The worst are its only two of transition metals: Ti(NMe2)4 with NH3 is ten million times too slow, for no known reason, and Fe(CO)4 with H2, which changes spin, 20,000 times too fast. Its 20 activation energies are off by 7 kJ/mol (42%), which missed. In that order CCSD(T), which lacks that Ti case, is off by 6%, 16%, elevenfold, eightfold and 21%. Four more cases have no calculated rate. Nearly all the rates are of silanes and germanes, and none is of Mo, W, Ru, Rh or Ir, nor of an exchange between centres, a silylation, an addition to an oxo or a transfer of O.", "In 47 random cases with a rate, most of them small, a separate search from other random starts gave one over ten times higher in 1 (2%), by 300,000 times, and over ten times lower in 2.", "DFT refines only the potential's lowest saddle for a stage, unless that fails. "], "molecules": {"RhH2Cl": {"spin": "singlet", "reacting_bonds": ["Rh–Cl 2.18 Å, order 1.04"], "charges_e": ["Rh +0.34"], "dipole_D": 3.88, "symmetry_number": 1}, "H2": {"spin": "singlet", "reacting_bonds": ["H–H 0.76 Å, order 1.00"], "dipole_D": 0.0, "symmetry_number": 2}, "RhH3": {"spin": "singlet", "reacting_bonds": ["Rh–H 1.51 Å, order 0.96"], "charges_e": ["Rh +0.23"], "dipole_D": 2.83, "symmetry_number": 3}, "HCl": {"spin": "singlet", "reacting_bonds": ["H–Cl 1.28 Å, order 0.99"], "dipole_D": 1.26, "symmetry_number": 1}}, "reaction_enthalpy_at_298_K_kJ_mol": {"ωB97M-V": 24.8, "PW6B95-D3(BJ)": 29.5, "PBE0-D3(BJ)": 22.2, "r²SCAN-D4": 30.3, "CCSD(T)": 19.4, "range": "10.9 kJ/mol, 43% of their mean size", "signs": "agree"}, "of_which_zero_point_kJ_mol": 4.5, "reaction_entropy_at_298_K_J_mol_K": 9.8, "ωB97M-V_reaction_free_energy_at_1_bar_kJ_mol": {"100 °C": 21.2, "200 °C": 20.5, "300 °C": 20.0, "400 °C": 19.7}, "paths": [{"whole_spin": "singlet", "tries": 216, "path": "The lowest found. A lower one may exist.", "another_search": "Those tries were in two searches, of which the other found no path.", "stages": [{"no_barrier": "On the potential the free products can fall together into the reactants' complex with no barrier. ωB97X-D3(BJ) single points at 20 places on that approach, from +1 to -143 kJ/mol over those molecules in their lowest spins, show none over 4 kJ/mol, though one between two of them wouldn't show, and that functional and basis tend to bind more than ωB97M-V does."}], "lowest_complexes_found": [{"what": "the reactants' complex", "enthalpy_over_the_free_reactants_at_298_K_kJ_mol": {"ωB97M-V": -97.7, "PW6B95-D3(BJ)": -93.6, "PBE0-D3(BJ)": -107.9, "r²SCAN-D4": -116.3, "range": "22.7 kJ/mol, 22% of their mean size", "signs": "agree"}, "entropy_at_298_K_J_mol_K": -112.7, "parting": ["Rh–Cl 2.22 Å, order 0.92", "H–H 0.88 Å, order 0.55"], "forming": ["Rh–H 1.67 Å, order 0.42", "H–Cl 3.86 Å, order 0.03"], "other_bonds_between_the_two": ["Rh–H 1.67 Å, order 0.42"], "charge_on_the_first_reactants_atoms_e": -0.05}]}], "rates": {"no_saddle": "The methods enter only by the reaction's free energy, so their agreement says nothing of the rate's error.", "°C": [100, 200, 300, 400], "log10_rate_constant_cm3_per_molecule_and_s": {"ωB97M-V": [-12.3, -11.6, -11.1, -10.8], "PW6B95-D3(BJ)": [-13.0, -12.1, -11.5, -11.1], "PBE0-D3(BJ)": [-12.0, -11.3, -10.9, -10.6], "r²SCAN-D4": [-13.1, -12.2, -11.6, -11.2], "CCSD(T)": [-11.6, -11.0, -10.6, -10.4], "range": [1.5, 1.2, 1.0, 0.8]}, "ωB97M-V_log10_chance_per_collision": [-3.5, -2.8, -2.4, -2.1], "ωB97M-V_limited_at_300_°C_by": "the products' parting, so this is only a ceiling, and the need to line up can make the real rate far lower"}, "run_times": ["search over shapes, conformers and spins, with the learned potential OrbMol-v2, 4 runs (2 to 4 atoms): 10 to 20 s each on 4 vCPUs (AMD EPYC, Intel Xeon).", "ωB97X-D3(BJ) relaxations and vibrations, and single points in four functionals, in PySCF, 2 runs (4 atoms): 131 to 436 s each on 16 vCPUs (AMD EPYC).", "ωB97X-D3(BJ) relaxations and vibrations, and single points in four functionals, in PySCF, 2 runs (2 atoms): 8 s each on 4 vCPUs (AMD EPYC).", "search for a reaction's path, with the learned potential OrbMol-v2, 2 runs (6 atoms): 124 to 131 s each on 16 vCPUs (AMD EPYC).", "ωB97X-D3(BJ) relaxation of a complex, its vibrations, and single points in four functionals, in PySCF, 2 runs (6 atoms): 110 to 111 s each on 4 vCPUs (AMD EPYC).", "ωB97X-D3(BJ) single points along a path, in PySCF (6 atoms): 117 s on 4 vCPUs (AMD EPYC).", "CCSD(T) in a triple-zeta basis, and MP2 in that and a quadruple-zeta one, in PySCF, 4 runs (2 to 4 atoms): 4 to 71 s each on 4 vCPUs (AMD EPYC)."]}